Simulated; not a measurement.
{"material": "I4₁/a BaWO₄(001) on Pbca ZnSb(100)", "family": "junctions of semiconductors and insulators", "design": {"substrate": "ZnSb", "film": "BaWO4", "fit": 1}, "method": "One abrupt interface between two stoichiometric slabs in vacuum, at 0 K, with the film strained to the substrate. Indices are on the axes of each space group's standard setting. Each crystal was relaxed beforehand in r²SCAN+rVV10 in VASP. The learned potential PET-MAD ranked its faces and endings, and with D3 chose the arrangement, and but for magnetic metals and some other magnets set the film's thinning and inner displacements and each slab's far face, which DFT holds as they are. r²SCAN+rVV10 in our DFT code (PAW, 480 eV, dipole correction) relaxed up to 6 Å on each side of the interface, and the same atoms of each slab alone, for up to three pairs of endings. The values are those of the pair with the highest work of separation less the cost of its two cuts, which is the potential's less what the bare slabs gain in DFT. Band edges are those of the unstrained bulk crystals in HSE06, plus any spin–orbit shift, lined up by the atoms' potentials in each slab's middle, and followed to the interface along any field there. The spin–orbit shifts of ZnSb and BaWO₄ are from r²SCAN in VASP.", "check_against_measurements": {"summary": "The valence offsets were compared with published measurements on 103 pairs, whatever face was measured, and the conduction offsets on 40, many of them derived from measured gaps. They were 0.91 and 0.93 eV off (root mean square). Half of the valence offsets were within 0.38 eV, but 19 missed by over 1 eV, and the worst by 3.9 eV. Sorted afterwards, those with a face that is said to be made neutral by a partly filled plane, or with a warning of a field, did no better than predicting no change, and those with a gap of over 6 eV were about 1.2 eV off. The work and the dipole are unchecked. About a fifth of the library was added after this comparison: most of its magnets, ordered alloys and semimetals, every crystal of over 24 atoms, and those with Pr, Nd or a noble gas.", "properties": {"valence offset": {"bar": "missed, with a mean error in a change of 0.92 eV, against a bar of 0.35 and 1.76 for predicting no change", "least_change_taken_as_resolved": "0.95 eV"}, "conduction offset": {"bar": "missed, with a mean error in a change of 0.70 eV, against a bar of 0.35 and 1.42 for predicting no change", "least_change_taken_as_resolved": "0.95 eV"}}}, "known_limit": "Our DFT code often warns that a k-mesh, which is shifted off Γ, lacks the crystal's symmetry. For 107 bulk crystals with that warning, the HSE06 gaps were within 0.1 eV of VASP's. Its effect on the slabs is untested.", "warnings": ["Nothing tests how far the two crystals would react in time, or whether this interface could be grown. Other faces, endings or oxygen contents can give very different values."], "caution": "Some of these results are doubtful; see the notes after them.", "substrate": {"formula": "ZnSb", "space_group": "Pbca", "lattice_lengths_A": [6.194, 7.691, 8.097], "face": "(100)", "cells_in_the_ending": 1, "outer_planes_before_relaxing": "Sb₂, Zn₂ at 0.6 Å, Zn₂ at 1.1 Å, Sb₂ at 1.8 Å", "on_the_relaxed_bare_face": "each element's outermost atom lies at a depth of 0.0 Å for Sb and 1.3 Å for Zn", "hse06_gap_eV": 0.57, "r2scan_rvv10_gap_without_spin_orbit_coupling_eV": 0.43, "spin_orbit_coupling_included": true, "bare_ionisation_energy_eV": 4.74, "bare_electron_affinity_eV": 4.16}, "film": {"formula": "BaWO4", "space_group": "I4_1/a", "lattice_lengths_A": [5.609, 5.609, 12.56], "face": "(001)", "cells_in_the_ending": 1, "outer_planes_before_relaxing": "O₂, BaW at 1.0 Å, O₂ at 2.0 Å", "on_the_relaxed_bare_face": "each element's outermost atom lies at a depth of 0.0 Å for O, 0.9 Å for Ba and 1.0 Å for W", "note": "The lattice lengths are the unstrained crystal's, and the bare levels the strained film's.", "hse06_gap_eV": 6.22, "r2scan_rvv10_gap_without_spin_orbit_coupling_eV": 5.19, "spin_orbit_coupling_included": true, "bare_ionisation_energy_eV": 7.89, "bare_electron_affinity_eV": 1.67}, "fit": "2 cells of BaWO₄(001) on 1 of ZnSb(100), with [1-10] along [010], in 62.3 Å² and 136 atoms; the film is strained by +2.1% and −3.0% in the plane and −0.4% along its normal", "values": {"valence_offset_eV": -4.01, "conduction_offset_eV": 1.63, "work_of_separation_J_per_m2": 0.25, "shortest_distance_across_A": 2.12, "interface_dipole_eV": -0.86, "alignment": "straddling (type I), with the lower conduction edge in ZnSb and the higher valence edge in ZnSb"}, "standard_errors": {}, "definitions": {"valence_offset_eV": "The film's valence edge less the substrate's.", "conduction_offset_eV": "The film's conduction edge less the substrate's.", "work_of_separation_J_per_m2": "The energy to part the interface into two relaxed slabs, with the film still strained.", "shortest_distance_across_A": "The shortest distance between an atom of the substrate and one of the film.", "interface_dipole_eV": "How far joining raises the film's levels against the substrate's, from where a common vacuum level puts them."}, "search": ["the learned potential PET-MAD, with D3's dispersion, relaxed 32 placings, and has a work of separation of 0.28 J/m² for this one", "ZnSb ends, before relaxing and in one cell of its face, in Sb₂, Zn₂ at 0.6 Å, Zn₂ at 1.1 Å, Sb₂ at 1.8 Å", "BaWO₄ ends, before relaxing and in one cell of its face, in O₂, BaW at 1.0 Å, O₂ at 2.0 Å"], "other_endings": [], "bonding": "shortest distance across 2.12 Å (O–Zn, the film's atom first); contacts within 1.17 times their covalent radii and 0.7 Å of both atoms' shortest: O–Zn 1.6 per nm² at 2.12 Å, Ba–Sb 3.2 per nm² at 3.35–3.74 Å", "structure": {"cell_A": [[7.692, 0.0, 0.0], [0.0, 8.097, 0.0], [0.0, 0.0, 57.6]], "symbols": "Sb Sb Zn Zn Zn Zn Sb Sb Sb Sb Zn Zn Zn Zn Sb Sb Sb Sb Zn Zn Zn Zn Sb Sb Sb Sb Zn Zn Zn Zn Sb Sb Sb Sb Zn Zn Zn Zn Sb Sb Sb Sb Zn Zn Zn Zn Sb Sb Sb Sb Zn Zn Zn Zn Sb Sb Sb Sb Zn Zn Zn Zn Sb Sb O O Ba W O O O O Ba W O O O O Ba W O O O O Ba W O O O O Ba W O O O O Ba W O O O O Ba W O O O O Ba W O O O O Ba W O O O O Ba W O O O O Ba W O O O O Ba W O O", "substrate_atoms": 64, "positions_from_the_learned_potential_A": [[4.52, 4.88, 7.02], [7.01, 0.85, 7.03], [0.89, 2.4, 8.35], [2.95, 6.44, 8.34], [6.51, 5.24, 8.68], [5.02, 1.19, 8.69], [3.3, 3.21, 8.98], [0.54, 7.26, 8.98], [4.5, 7.26, 10.42], [7.04, 3.21, 10.42], [0.8, 1.01, 11.08], [3.04, 5.05, 11.08], [6.89, 7.06, 11.53], [4.65, 3.01, 11.53], [3.21, 0.89, 12.19], [0.64, 4.93, 12.19], [4.49, 4.93, 13.52], [7.05, 0.89, 13.52], [0.81, 3.02, 14.16], [3.04, 7.07, 14.16], [6.88, 5.07, 14.65], [4.65, 1.02, 14.65], [3.21, 3.16, 15.29], [0.64, 7.21, 15.29], [4.49, 7.21, 16.62], [7.05, 3.16, 16.62], [0.81, 1.02, 17.26], [3.04, 5.07, 17.26], [6.88, 7.07, 17.74], [4.65, 3.02, 17.74], [3.21, 0.89, 18.38], [0.64, 4.93, 18.38], [4.49, 4.93, 19.72], [7.05, 0.89, 19.72], [0.81, 3.02, 20.36], [3.04, 7.07, 20.36], [6.88, 5.07, 20.84], [4.65, 1.02, 20.84], [3.21, 3.16, 21.48], [0.64, 7.21, 21.48], [4.49, 7.21, 22.82], [7.05, 3.16, 22.82], [0.81, 1.02, 23.46], [3.04, 5.07, 23.46], [6.88, 7.07, 23.94], [4.65, 3.02, 23.94], [3.21, 0.89, 24.58], [0.64, 4.93, 24.58], [4.47, 4.9, 25.88], [7.05, 0.94, 25.83], [0.88, 3.01, 26.58], [3.07, 7.06, 26.54], [6.86, 5.04, 27.02], [4.69, 1.04, 27.01], [3.26, 3.15, 27.74], [0.65, 7.29, 27.6], [4.43, 7.37, 29.07], [7.04, 3.24, 29.16], [1.13, 1.26, 29.32], [2.81, 5.3, 29.21], [6.81, 6.65, 29.71], [4.86, 2.78, 30.69], [3.12, 0.87, 30.98], [0.77, 5.05, 30.77], [6.88, 5.35, 50.57], [3.65, 4.14, 50.58], [3.36, 6.78, 49.71], [7.2, 6.77, 49.57], [4.85, 2.37, 48.63], [5.71, 7.13, 48.61], [3.86, 5.1, 47.56], [6.7, 4.39, 47.56], [5.28, 0.7, 46.52], [5.28, 4.75, 46.54], [5.61, 6.18, 45.54], [4.95, 3.31, 45.54], [3.03, 5.34, 44.42], [7.54, 4.16, 44.41], [7.2, 6.77, 43.43], [3.36, 6.77, 43.41], [4.77, 6.44, 42.37], [5.8, 3.05, 42.37], [0.03, 5.08, 41.33], [2.84, 4.42, 41.33], [5.28, 4.75, 40.28], [5.28, 0.7, 40.29], [5.61, 2.14, 39.29], [4.95, 7.36, 39.29], [6.87, 5.34, 38.16], [3.69, 4.16, 38.16], [3.37, 6.76, 37.19], [7.21, 6.77, 37.17], [4.77, 2.35, 36.12], [5.79, 7.08, 36.12], [3.9, 5.07, 34.87], [6.71, 4.23, 34.83], [5.32, 0.67, 34.03], [5.32, 4.77, 33.85], [5.7, 6.28, 33.04], [5.0, 3.49, 32.61], [3.04, 1.3, 50.57], [7.5, 0.09, 50.58], [7.2, 2.73, 49.71], [3.35, 2.72, 49.57], [1.0, 6.42, 48.63], [1.87, 3.08, 48.61], [0.02, 1.06, 47.56], [2.85, 0.34, 47.56], [1.43, 4.75, 46.52], [1.43, 0.7, 46.54], [1.77, 2.14, 45.54], [1.1, 7.36, 45.54], [6.87, 1.29, 44.42], [3.69, 0.11, 44.41], [3.36, 2.73, 43.43], [7.2, 2.72, 43.41], [0.92, 2.39, 42.37], [1.95, 7.1, 42.37], [3.87, 1.03, 41.33], [6.69, 0.37, 41.33], [1.43, 0.7, 40.28], [1.43, 4.75, 40.29], [1.77, 6.18, 39.29], [1.1, 3.31, 39.29], [3.03, 1.29, 38.16], [7.54, 0.11, 38.16], [7.19, 2.75, 37.21], [3.36, 2.72, 37.17], [0.93, 6.37, 36.16], [1.95, 3.08, 36.15], [7.67, 1.04, 35.23], [2.93, 0.27, 35.04], [1.45, 4.76, 34.06], [1.4, 0.7, 34.19], [1.64, 2.15, 33.19], [0.91, 7.43, 33.2]], "relaxed_positions_A": [[4.52, 4.88, 7.02], [7.01, 0.85, 7.03], [0.89, 2.4, 8.35], [2.95, 6.44, 8.34], [6.51, 5.24, 8.68], [5.02, 1.19, 8.69], [3.3, 3.21, 8.98], [0.54, 7.26, 8.98], [4.5, 7.26, 10.42], [7.04, 3.21, 10.42], [0.8, 1.01, 11.08], [3.04, 5.05, 11.08], [6.89, 7.06, 11.53], [4.65, 3.01, 11.53], [3.21, 0.89, 12.19], [0.64, 4.93, 12.19], [4.49, 4.93, 13.52], [7.05, 0.89, 13.52], [0.81, 3.02, 14.16], [3.04, 7.07, 14.16], [6.88, 5.07, 14.65], [4.65, 1.02, 14.65], [3.21, 3.16, 15.29], [0.64, 7.21, 15.29], [4.49, 7.21, 16.62], [7.05, 3.16, 16.62], [0.81, 1.02, 17.26], [3.04, 5.07, 17.26], [6.88, 7.07, 17.74], [4.65, 3.02, 17.74], [3.21, 0.89, 18.38], [0.64, 4.93, 18.38], [4.49, 4.93, 19.72], [7.05, 0.89, 19.72], [0.81, 3.02, 20.36], [3.04, 7.07, 20.36], [6.88, 5.07, 20.84], [4.65, 1.02, 20.84], [3.21, 3.16, 21.48], [0.64, 7.21, 21.48], [4.49, 7.21, 22.82], [7.05, 3.16, 22.82], [0.81, 1.02, 23.46], [3.04, 5.07, 23.46], [6.88, 7.07, 23.94], [4.65, 3.02, 23.94], [3.21, 0.89, 24.58], [0.64, 4.93, 24.58], [4.49, 4.9, 25.91], [7.05, 0.93, 25.86], [0.89, 2.98, 26.54], [3.11, 7.05, 26.53], [6.89, 4.99, 27.06], [4.68, 1.01, 27.04], [3.26, 3.13, 27.73], [0.68, 7.26, 27.57], [4.43, 7.31, 29.08], [7.04, 3.21, 29.2], [1.12, 1.2, 29.34], [2.82, 5.23, 29.29], [6.85, 6.7, 29.69], [4.82, 2.8, 30.67], [3.15, 0.83, 30.98], [0.72, 5.05, 30.8], [6.88, 5.37, 50.59], [3.65, 4.16, 50.59], [3.35, 6.79, 49.73], [7.19, 6.79, 49.58], [4.85, 2.39, 48.64], [5.71, 7.14, 48.63], [3.86, 5.12, 47.58], [6.7, 4.41, 47.58], [5.28, 0.72, 46.54], [5.28, 4.77, 46.56], [5.61, 6.2, 45.55], [4.95, 3.33, 45.56], [3.02, 5.35, 44.43], [7.53, 4.18, 44.43], [7.2, 6.79, 43.44], [3.35, 6.79, 43.43], [4.76, 6.46, 42.39], [5.79, 3.07, 42.39], [0.02, 5.1, 41.35], [2.84, 4.44, 41.35], [5.28, 4.76, 40.29], [5.28, 0.72, 40.31], [5.61, 2.15, 39.3], [4.95, 7.38, 39.3], [6.87, 5.35, 38.18], [3.69, 4.18, 38.18], [3.37, 6.77, 37.18], [7.2, 6.79, 37.18], [4.77, 2.36, 36.14], [5.78, 7.09, 36.14], [3.9, 5.05, 34.96], [6.72, 4.24, 34.86], [5.32, 0.68, 34.01], [5.31, 4.78, 33.9], [5.66, 6.29, 33.1], [4.93, 3.51, 32.67], [3.04, 1.32, 50.59], [7.49, 0.11, 50.59], [7.2, 2.74, 49.73], [3.35, 2.74, 49.58], [1.0, 6.43, 48.64], [1.86, 3.1, 48.63], [0.01, 1.07, 47.58], [2.85, 0.36, 47.58], [1.43, 4.77, 46.54], [1.43, 0.72, 46.56], [1.76, 2.15, 45.55], [1.1, 7.38, 45.56], [6.87, 1.3, 44.43], [3.69, 0.13, 44.43], [3.35, 2.74, 43.44], [7.2, 2.74, 43.43], [0.92, 2.41, 42.39], [1.95, 7.12, 42.39], [3.87, 1.05, 41.35], [6.68, 0.39, 41.35], [1.43, 0.72, 40.29], [1.43, 4.77, 40.31], [1.76, 6.2, 39.3], [1.1, 3.33, 39.3], [3.02, 1.3, 38.18], [7.53, 0.13, 38.18], [7.19, 2.78, 37.2], [3.36, 2.73, 37.17], [0.93, 6.38, 36.18], [1.94, 3.08, 36.16], [7.65, 0.99, 35.32], [2.93, 0.31, 35.08], [1.46, 4.78, 34.06], [1.38, 0.71, 34.24], [1.55, 2.18, 33.26], [0.9, 7.45, 33.23]], "largest_force_eV_per_A": 0.062}, "notes_on_the_results": {"warnings": ["The comparison with measurements had no search of the whole zone, and took every spin–orbit shift from r²SCAN, so it doesn't test how the edges of ZnSb are found here."]}, "run_times": ["structure search with the learned potential PET-MAD and D3 (136 atoms): 359 s on 16 vCPUs (AMD EPYC).", "r²SCAN+rVV10 potentials and edges of a bulk crystal in our DFT code, 2 runs (12 to 16 atoms): 6 to 7 s each on 16 vCPUs (AMD EPYC).", "HSE06 band edges of a bulk crystal in our DFT code, 2 runs (12 to 16 atoms): 23 to 25 s each on 16 vCPUs (AMD EPYC, Intel Xeon).", "r²SCAN+rVV10 relaxation of a slab in our DFT code, 3 runs (64 to 136 atoms): 74 to 419 s each on 16 vCPUs (Intel Xeon).", "r²SCAN+rVV10 single point of a slab in our DFT code, 3 runs (64 to 136 atoms): 57 to 373 s each on 16 vCPUs (Intel Xeon).", "HSE06 band edges of ZnSb, at listed points and over the zone, in our DFT code (16 atoms): 21 s on 16 vCPUs (AMD EPYC).", "HSE06 band edges of BaWO₄, at listed points and over the zone, in our DFT code (12 atoms): 16 s on 16 vCPUs (AMD EPYC)."]}